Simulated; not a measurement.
{"property": "wetting of a surface by a metal: the energies of its first pseudomorphic layers", "metal": "Mo", "substrate": "Rh(110)", "series": ["Whole layers on Rh(110), by the metal", "Whole layers of Mo, by the substrate"], "slab": "The slab was cut from the bulk crystal, and its lowest 3 atoms are held. Its cell has 11 atoms.", "method": "Plane-wave PAW DFT, with a dipole correction, a 18×13 k-mesh shifted off Γ and 0.15 eV of Gaussian smearing, from which the energies are extrapolated to none. r²SCAN+rVV10 (cutoff 450 eV) chose the structures. PBEsol (420 eV), rev-vdW-DF2 (420 eV) and RPBE (420 eV) relaxed those again wherever they give a value, with no wider search. Each of these has its own lattice constant. In the DFT code each final energy had a search for lower electronic states with collinear spins, which doesn't try every magnetic order. There is no spin–orbit, zero-point or thermal term, and no vibrations were calculated. The free atom is in each method's lowest state, which needn't be the real atom's.", "search": "Each layer has one atom in the face's smallest cell. It was relaxed from each deep hollow of the best stack so far. The stacks of two and three were also built whole on the clean slab, with each layer in either of its two deepest places, and relaxed. Each method then relaxed the best again from a shifted start with no symmetry, while the other places may be saddles. The buried layer began as the first, with its atom and the substrate's top one swapped. The face's smallest cell allows nothing with a longer period, such as a slightly denser or looser layer, a dislocation, a ripple, or an alloy or antiferromagnetic order within a layer, any of which could lie lower. The clean face is unreconstructed too, which favours wetting where the real one reconstructs.", "definitions": "A layer's energy is the best stack's with it less the best without it, for each atom, over the unstrained bulk metal. If the first is negative, a whole layer is lower than large islands on this bare surface, so the metal wets it in equilibrium. If it's positive, this pseudomorphic layer alone doesn't wet.", "known_errors": "This method missed our own mark against measurements. In r²SCAN+rVV10 the first layer's sign gave the observed growth in 29 of 35 pairs, and wrongly said 'wets' in 1 and 'does not wet' in 5, while guessing that metals alone are wetted gets 29. Most of the latter misses are cobalt's. Real growth needn't be in equilibrium, and no nitride or carbide was among those pairs. On twelve of their own faces, metals' layers, which should be zero, were within 0.04 eV of it (about 1% of their cohesive energies). The smallest cell can hold a layer that isn't stable. ", "doubts": ["Some of these results are doubtful; see the notes after them."], "layers'_energies_over_the_bulk_metal_eV": {"layer 1": {"r²SCAN+rVV10": 0.09, "PBEsol": 0.05, "rev-vdW-DF2": 0.07, "RPBE": 0.15}, "layer 2": {"r²SCAN+rVV10": 0.34, "PBEsol": 0.3, "rev-vdW-DF2": 0.28, "RPBE": 0.31}, "layer 3": {"r²SCAN+rVV10": 0.36, "PBEsol": 0.32, "rev-vdW-DF2": 0.3, "RPBE": 0.28}}, "agreement_on_the_sign": {"layer 1": "all 4 methods agree", "layer 2": "all 4 methods agree", "layer 3": "all 4 methods agree"}, "first_layer's_change_of_the_surface_energy_J_per_m2": {"r²SCAN+rVV10": 0.15, "PBEsol": 0.07, "rev-vdW-DF2": 0.1, "RPBE": 0.24}, "first_layer's_binding_against_free_atoms_eV": {"r²SCAN+rVV10": 5.89, "PBEsol": 7.07, "rev-vdW-DF2": 6.69, "RPBE": 5.5}, "first_layer_buried_under_the_substrate's_top_layer_over_lying_on_it_eV": {"r²SCAN+rVV10": -0.68, "PBEsol": -0.68, "rev-vdW-DF2": -0.7, "RPBE": -0.73}, "free_atom's_unpaired_electrons": {"r²SCAN+rVV10": 6.0, "PBEsol": 6.0, "rev-vdW-DF2": 6.0, "RPBE": 6.0}, "bulk_metal_cohesive_energy_eV": {"r²SCAN+rVV10": 5.99, "PBEsol": 7.12, "rev-vdW-DF2": 6.76, "RPBE": 5.65}, "in_r²SCAN+rVV10": {"surface_cell_ang": [[2.679, 0.0], [0.0, 3.788]], "bulk_metal": "bcc, with a = 3.143 Å", "principal_strains_of_the_layers_percent": {"against fcc (110) at the same volume per atom": [-4.3, -4.3]}, "clean_slab": {"work_function_eV": 4.58}, "with 1 layer": {"neighbours_beneath_from_the_first_layer_up": ["1 Rh at 2.55 Å and 4 Rh at 2.58 Å, and straight above Rh at a depth of 2.55 Å"], "bader_charges_from_the_first_layer_up_e": [0.58], "Hirshfeld_moments_from_the_first_layer_up_muB": [-0.01], "top_layer's_d_band_centre_within_-10_to_8_eV_of_the_Fermi_level_eV": -0.34, "work_function_eV": 4.03, "atoms_ang": ["Rh 0.000 0.000 2.000", "Rh 1.339 1.894 3.339", "Rh 0.000 0.000 4.679", "Rh 1.339 1.894 6.031", "Rh 0.000 0.000 7.343", "Rh 1.339 1.894 8.677", "Rh 0.000 0.000 10.028", "Rh 1.339 1.894 11.363", "Rh 0.000 0.000 12.707", "Rh 1.339 1.894 14.079", "Rh 0.000 0.000 15.497", "Mo 1.339 1.894 16.633"]}, "with 2 layers": {"neighbours_beneath_from_the_first_layer_up": ["2 Rh at 2.63 Å and 3 Rh at 2.70 Å, and straight above Rh at a depth of 2.70 Å", "2 Mo at 2.59 Å, 1 Rh at 2.80 Å and 2 Mo at 2.93 Å"], "bader_charges_from_the_first_layer_up_e": [0.46, 0.04], "Hirshfeld_moments_from_the_first_layer_up_muB": [0.0, -0.02], "top_layer's_d_band_centre_within_-10_to_8_eV_of_the_Fermi_level_eV": -0.03, "work_function_eV": 3.96, "atoms_ang": ["Rh 0.000 0.000 2.000", "Rh 1.339 1.894 3.339", "Rh 0.000 0.000 4.679", "Rh 1.337 1.894 6.030", "Rh -0.004 -0.001 7.334", "Rh 1.332 1.893 8.684", "Rh -0.010 -0.001 10.022", "Rh 1.328 1.893 11.342", "Rh -0.016 -0.001 12.720", "Rh 1.324 1.892 14.055", "Rh 0.010 -0.002 15.440", "Mo 1.282 1.892 16.757", "Mo 2.973 3.786 18.226"]}, "with 3 layers": {"neighbours_beneath_from_the_first_layer_up": ["4 Rh at 2.62 Å and 1 Rh at 2.65 Å, and straight above Rh at a depth of 2.65 Å", "4 Mo at 2.83 Å and 1 Rh at 2.85 Å, and straight above Rh at a depth of 2.85 Å", "2 Mo at 2.52 Å and 2 Mo at 2.93 Å"], "bader_charges_from_the_first_layer_up_e": [0.56, 0.06, -0.04], "Hirshfeld_moments_from_the_first_layer_up_muB": [-0.02, 0.01, -0.12], "top_layer's_d_band_centre_within_-10_to_8_eV_of_the_Fermi_level_eV": -0.09, "work_function_eV": 4.1, "atoms_ang": ["Rh 0.000 0.000 2.000", "Rh 1.339 1.894 3.339", "Rh 0.000 0.000 4.679", "Rh 1.340 1.894 6.031", "Rh 0.001 0.000 7.338", "Rh 1.340 1.894 8.681", "Rh 0.000 0.000 10.024", "Rh 1.339 1.894 11.346", "Rh 0.001 0.000 12.715", "Rh 1.339 1.894 14.060", "Rh 0.010 0.000 15.488", "Mo 1.348 1.894 16.708", "Mo 2.688 3.788 18.334", "Mo 3.616 5.682 19.719"]}, "with the buried layer": {"top_atoms_ang": ["Rh 0.000 0.000 12.725", "Rh 1.339 1.894 14.092", "Mo 0.000 0.000 15.389", "Rh 1.339 1.894 16.708"]}}, "notes_on_the_results": {"doubts": ["The clean slab is magnetic in r²SCAN+rVV10, which may be an artefact, and the energies there include whatever of that magnetism the metal quenches."]}, "run_times": ["r²SCAN+rVV10 relaxation of a bulk metal in the DFT code, 2 runs (1 atoms): 9 s each on 8 vCPUs (AMD EPYC).", "r²SCAN+rVV10 relaxation of a clean slab (11 atoms): 296 s on 16 vCPUs (AMD EPYC).", "r²SCAN+rVV10 relaxation of whole layers, with the search for lower states, in the DFT code, 19 runs (12 to 14 atoms): 316 to 1,759 s each on 8 vCPUs (AMD EPYC, Intel Xeon).", "r²SCAN+rVV10 relaxation of whole layers from a shifted start, with no symmetry, in the DFT code, 5 runs (12 to 14 atoms): 119 to 487 s each on 8 vCPUs (AMD EPYC, Intel Xeon).", "PBEsol relaxation of a bulk metal in the DFT code, 2 runs (1 atoms): 7 to 8 s each on 8 vCPUs (AMD EPYC).", "PBEsol relaxation of a clean slab (11 atoms): 32 s on 16 vCPUs (AMD EPYC).", "PBEsol relaxation of whole layers, with the search for lower states, in the DFT code, 4 runs (12 to 14 atoms): 105 to 183 s each on 8 vCPUs (AMD EPYC).", "PBEsol relaxation of whole layers from a shifted start, with no symmetry, in the DFT code, 4 runs (12 to 14 atoms): 53 to 107 s each on 8 vCPUs (AMD EPYC).", "rev-vdW-DF2 relaxation of a bulk metal in the DFT code, 2 runs (1 atoms): 7 to 8 s each on 8 vCPUs (AMD EPYC).", "rev-vdW-DF2 relaxation of a clean slab (11 atoms): 38 s on 16 vCPUs (AMD EPYC).", "rev-vdW-DF2 relaxation of whole layers, with the search for lower states, in the DFT code, 4 runs (12 to 14 atoms): 113 to 204 s each on 8 vCPUs (AMD EPYC).", "rev-vdW-DF2 relaxation of whole layers from a shifted start, with no symmetry, in the DFT code, 4 runs (12 to 14 atoms): 53 to 93 s each on 8 vCPUs (AMD EPYC).", "RPBE relaxation of a bulk metal in the DFT code, 2 runs (1 atoms): 7 to 8 s each on 8 vCPUs (AMD EPYC).", "RPBE relaxation of a clean slab (11 atoms): 40 s on 16 vCPUs (AMD EPYC).", "RPBE relaxation of whole layers, with the search for lower states, in the DFT code, 4 runs (12 to 14 atoms): 149 to 233 s each on 8 vCPUs (AMD EPYC).", "RPBE relaxation of whole layers from a shifted start, with no symmetry, in the DFT code, 4 runs (12 to 14 atoms): 53 to 117 s each on 8 vCPUs (AMD EPYC).", "r²SCAN+rVV10 single point of a clean slab, with the search for lower states, in the DFT code (11 atoms): 188 s on 16 vCPUs (AMD EPYC).", "r²SCAN+rVV10 states of a free atom in the DFT code (1 atoms): 25 s on 8 vCPUs (AMD EPYC).", "PBEsol single point of a clean slab, with the search for lower states, in the DFT code (11 atoms): 56 s on 16 vCPUs (AMD EPYC).", "PBEsol states of a free atom in the DFT code (1 atoms): 10 s on 8 vCPUs (AMD EPYC).", "rev-vdW-DF2 single point of a clean slab, with the search for lower states, in the DFT code (11 atoms): 64 s on 16 vCPUs (AMD EPYC).", "rev-vdW-DF2 states of a free atom in the DFT code (1 atoms): 18 s on 8 vCPUs (AMD EPYC).", "RPBE single point of a clean slab, with the search for lower states, in the DFT code (11 atoms): 69 s on 16 vCPUs (AMD EPYC).", "RPBE states of a free atom in the DFT code (1 atoms): 9 s on 8 vCPUs (AMD EPYC)."]}